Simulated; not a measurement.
{"series": "Paramagnetic pairs with Sr on a site of La in hexagonal La₂O₃, at the charge 0", "what_changes": "its partner (a small v is a vacancy)", "about": "These values are gathered from the members' own records, and the series may have further members that aren't given here. A pair of members is compared in the methods that have both. The methods disagree on it if two put it in opposite orders, each by more than any stated margin, and it's otherwise too close to tell if one is within that margin. Signs are counted likewise. A percentage is null where the mean size is within the margin. Agreement between methods doesn't show that they're right.", "quantities": [{"quantity": "the principal hyperfine coupling of ¹³⁹La, for the shell and along the axis where it's largest in HSE06, in MHz", "methods_and_checks": ["These are calculated by DFT in VASP, in HSE06, a dielectric-dependent PBE0, r²SCAN and PBEsol, all at HSE06's static structure, with no spin–orbit coupling. Even in the hybrids, a small isotropic part can be off by tens of per cent or more for that reason, as each record's tests on radicals show. Each cell has one k-point. For the same spin density a coupling goes as 1/S. Against measured couplings, HSE06's median error in size was 7% for nuclei other than transition-metal guests' own, which passed our check, and 39% for those, which missed it: d³ and d⁵ ions were too small, and the d⁷ and d⁸ ions of Co, Ni and Cu too large."], "members": [{"member": "Al_La, S = 1/2", "note": "perhaps not the lowest state", "HSE06": 63.8, "DD-PBE0": 61.3, "r²SCAN": 70.5, "PBEsol": 37.0}, {"member": "Y_La, S = 1/2", "note": "perhaps not the lowest state", "HSE06": 20.0, "DD-PBE0": 20.7, "r²SCAN": 26.0, "PBEsol": 22.2}, {"member": "v_O, S = 1/2", "note": "on site 1 of O's 2 kinds (6 La at a mean 2.73 Å in the crystal)", "HSE06": 190.0, "DD-PBE0": 191.0, "r²SCAN": 208.0}]}, {"quantity": "the principal hyperfine coupling of ¹⁷O, for the shell and along the axis where it's largest in HSE06, in MHz", "methods_and_checks": ["These are calculated by DFT in VASP, in HSE06, a dielectric-dependent PBE0, r²SCAN and PBEsol, all at HSE06's static structure, with no spin–orbit coupling. Even in the hybrids, a small isotropic part can be off by tens of per cent or more for that reason, as each record's tests on radicals show. Each cell has one k-point. For the same spin density a coupling goes as 1/S. Against measured couplings, HSE06's median error in size was 7% for nuclei other than transition-metal guests' own, which passed our check, and 39% for those, which missed it: d³ and d⁵ ions were too small, and the d⁷ and d⁸ ions of Co, Ni and Cu too large."], "members": [{"member": "Al_La, S = 1/2", "note": "perhaps not the lowest state", "HSE06": -287.0, "DD-PBE0": -283.0, "r²SCAN": -308.0, "PBEsol": -192.0}, {"member": "Y_La, S = 1/2", "note": "perhaps not the lowest state", "HSE06": -228.0, "DD-PBE0": -222.0, "r²SCAN": -239.0, "PBEsol": -164.0}, {"member": "v_O, S = 1/2", "note": "on site 1 of O's 2 kinds (6 La at a mean 2.73 Å in the crystal)", "HSE06": -6.22, "DD-PBE0": -6.21, "r²SCAN": -6.68, "PBEsol": -6.25}], "agreement": {"margin": 1.0, "all methods": {"on_each_member's_sign": {"agree": 3, "disagree": 0}, "on_each_pair's_order": {"agree": 3, "disagree": 0}}, "DD-PBE0 against HSE06": {"on_each_member's_sign": {"agree": 3, "disagree": 0}, "on_each_pair's_order": {"agree": 3, "disagree": 0}, "mean_difference": 3.34, "mean_absolute_difference_as_percent_of_the_mean_size": 1.9, "mean_absolute_difference_in_changes_between_members_as_percent_of_their_mean_size": 2.1}, "r²SCAN against HSE06": {"on_each_member's_sign": {"agree": 3, "disagree": 0}, "on_each_pair's_order": {"agree": 3, "disagree": 0}, "mean_difference": -10.8, "mean_absolute_difference_as_percent_of_the_mean_size": 6.2, "mean_absolute_difference_in_changes_between_members_as_percent_of_their_mean_size": 7.3}, "PBEsol against HSE06": {"on_each_member's_sign": {"agree": 3, "disagree": 0}, "on_each_pair's_order": {"agree": 3, "disagree": 0}, "mean_difference": 53.0, "mean_absolute_difference_as_percent_of_the_mean_size": 30.5, "mean_absolute_difference_in_changes_between_members_as_percent_of_their_mean_size": 33.8}}}]}